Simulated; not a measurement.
{"formula": "Pd5In2", "space_group": "Pnma", "property": "Bader charges", "method": {"name": "r²SCAN, with Bader's analysis of the density", "program": "our DFT code", "known_error": "In our tests on over 100 crystals, our DFT code's and VASP's mean charges of an element differed by 0.01 e in the median, and by about 0.3 e at most, in perchlorates, where our DFT code's match a calculation with all the electrons."}, "notes": ["Sites are numbered by element in the order of the structure's list, and are given only where an element's atoms differ by 0.05 e or more.", "A Bader charge is not an oxidation state: in a salt it's usually smaller, and in an alloy it also counts how the atoms share the space.", "Our own script averages the atoms' charges, and gives any maximum of the density on a bond between two like atoms of a non-metal or metalloid to those atoms.", "Electrons between the atoms, as in an electride, count as an atom's unless the density has a maximum there."], "structure": {"cell": {"a": 5.667, "b": 4.106, "c": 19.499}, "sites": [["Pd", "4c", 0.0705, 0.25, 0.1089], ["Pd", "4c", 0.0742, 0.25, 0.3976], ["Pd", "4c", 0.0762, 0.25, 0.252], ["Pd", "4c", 0.157, 0.25, 0.9662], ["Pd", "4c", 0.1744, 0.25, 0.6799], ["In", "4c", 0.171, 0.25, 0.5419], ["In", "4c", 0.1754, 0.25, 0.8214]], "relaxed_in": "r²SCAN", "starting_structure": "a guess, made by putting other elements into another crystal's structure, and relaxing or resizing it with learned potentials"}, "values": {"mean_charges_e": {"Pd": -0.32, "In": 0.8}, "charges_of_unlike_sites_e": {"Pd1": -0.29, "Pd2": -0.35, "Pd3": -0.28, "Pd4": -0.37, "Pd5": -0.31, "In1": 0.78, "In2": 0.83}, "mean_basin_volumes_Å3": {"Pd": 16.7, "In": 14.9}}, "ground_state": {"method": "r²SCAN", "program": "our DFT code", "energy_above_hull_meV_per_atom": 4, "magnetic_order": "none"}, "run_times": {"this_property": ["Our DFT code, r²SCAN single point with Bader charges (28 atoms, 196 k-points): 27 s on 16 vCPUs (AMD EPYC)."]}}